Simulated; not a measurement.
{"material": "amorphous Si₅₇Sc₂₄La₁₉ oxynitride with 27% N", "family": "silicate, aluminate and oxynitride glasses", "design": {"Al": 0, "Mg": 0, "Sr": 0, "La": 19, "Y": 0, "Sc": 24, "Ta": 0, "Ti": 0, "nitrogen": 27}, "nominal_atomic_percent": {"Si": 22.16, "Sc": 9.33, "La": 7.38, "O": 44.62, "N": 16.5}, "method": "One small cell of this glass, which a learned potential quenched from the melt. r²SCAN in the DFT code relaxed the atoms without spin, in a cell whose volume the potential had set, and HSE06 was run on the result. A gap lies between a cell's highest filled and lowest empty levels at Γ, so tail and defect states count. The formation energy is from the elements' crystals and O₂ and N₂ molecules, with no correction. The quench is many orders of magnitude faster than any real melt's, and the glass has no hydrogen or pores, so a deposited film may be denser or lighter. This composition may crystallise, unmix or lose nitrogen when it is really melted.", "check_against_measurements": "None of these values has been checked against measurements.", "atoms_in_the_cell": {"La": 6, "N": 13, "O": 36, "Sc": 7, "Si": 18}, "shows_crystalline_order": false, "formation_energy_ev_per_atom": -2.71, "r2scan_gap_ev": 3.159, "hse06_gap_ev": 4.15, "relaxation": {"converged": true, "steps": 7, "energy_change_ev": -0.149, "largest_force_left_ev_per_angstrom": 0.061}, "structure_from_the_learned_potential": {"cubic_cell_side_angstrom": 10.212, "positions_angstrom": {"La": [[7.665, 5.946, 2.328], [1.44, 4.441, 3.101], [6.225, 8.61, 4.589], [0.168, 3.409, 7.373], [6.35, 5.101, 6.274], [8.516, 0.098, 1.061]], "N": [[5.824, 8.609, 7.005], [9.813, 2.104, 0.18], [3.646, 7.128, 7.429], [3.439, 5.735, 9.707], [4.091, 3.033, 10.202], [3.207, 3.508, 7.803], [1.313, 7.654, 5.902], [6.114, 4.407, 1.3], [9.873, 1.663, 5.74], [1.321, 8.832, 3.255], [8.335, 4.631, 9.899], [5.086, 8.228, 9.749], [3.813, 8.591, 5.079]], "O": [[4.928, 2.238, 2.364], [6.964, 2.252, 9.879], [2.096, 2.754, 5.487], [4.755, 3.329, 5.608], [3.518, 4.378, 2.441], [1.82, 0.146, 5.282], [9.991, 4.373, 5.151], [7.559, 6.451, 4.808], [1.235, 5.612, 7.566], [8.158, 1.545, 7.656], [9.598, 9.502, 7.187], [7.323, 3.232, 5.309], [2.898, 5.224, 5.59], [6.151, 7.666, 2.15], [2.353, 0.884, 0.371], [0.758, 4.486, 0.573], [7.101, 9.864, 9.151], [6.022, 10.132, 1.517], [5.516, 0.602, 4.139], [1.072, 7.155, 1.377], [8.962, 8.282, 2.207], [9.114, 3.901, 2.259], [9.784, 6.929, 9.222], [5.514, 1.414, 7.78], [2.306, 8.093, 9.487], [3.798, 8.792, 1.819], [1.313, 1.314, 8.321], [5.789, 4.446, 8.704], [8.57, 5.406, 7.309], [0.308, 9.781, 10.003], [10.08, 6.381, 3.536], [7.258, 7.093, 8.827], [7.615, 0.178, 5.546], [3.295, 9.831, 7.6], [7.585, 1.511, 2.782], [0.702, 2.084, 3.429]], "Sc": [[2.029, 9.114, 1.196], [3.48, 1.561, 8.785], [9.629, 6.263, 5.557], [1.319, 6.164, 9.827], [6.086, 1.721, 5.743], [8.862, 2.751, 4.097], [1.22, 9.269, 7.915]], "Si": [[8.522, 6.054, 8.831], [4.124, 8.67, 6.75], [3.282, 3.684, 6.146], [6.35, 8.44, 8.583], [6.875, 1.219, 8.621], [8.877, 0.529, 6.488], [4.041, 4.288, 9.096], [5.246, 8.638, 1.225], [0.225, 7.716, 2.668], [0.876, 1.135, 9.91], [2.286, 6.434, 6.608], [1.116, 1.53, 4.9], [5.99, 1.129, 2.69], [4.597, 3.597, 1.52], [6.71, 3.917, 10.032], [3.736, 7.28, 9.155], [2.118, 8.782, 4.765], [9.554, 3.694, 0.672]]}}, "structure_relaxed_by_dft": {"cubic_cell_side_angstrom": 10.212, "positions_angstrom": {"La": [[7.687, 5.961, 2.313], [1.462, 4.457, 3.092], [6.193, 8.644, 4.557], [0.14, 3.432, 7.384], [6.33, 5.16, 6.285], [8.522, 0.043, 1.029]], "N": [[5.824, 8.551, 6.995], [9.823, 2.076, 0.228], [3.643, 7.103, 7.437], [3.458, 5.721, 9.732], [4.095, 3.008, 10.193], [3.199, 3.5, 7.808], [1.318, 7.638, 5.9], [6.101, 4.433, 1.254], [9.852, 1.677, 5.718], [1.316, 8.861, 3.263], [8.34, 4.593, 9.871], [5.069, 8.248, 9.746], [3.807, 8.584, 5.074]], "O": [[4.973, 2.267, 2.353], [6.938, 2.237, 9.861], [2.106, 2.735, 5.499], [4.754, 3.381, 5.597], [3.517, 4.376, 2.419], [1.796, 0.129, 5.34], [9.979, 4.382, 5.165], [7.526, 6.462, 4.773], [1.22, 5.604, 7.611], [8.19, 1.574, 7.681], [9.614, 9.524, 7.161], [7.321, 3.248, 5.278], [2.86, 5.209, 5.608], [6.171, 7.661, 2.127], [2.361, 0.856, 0.356], [0.766, 4.461, 0.539], [7.105, 9.872, 9.11], [6.018, 10.122, 1.528], [5.503, 0.639, 4.117], [1.094, 7.134, 1.422], [8.993, 8.275, 2.193], [9.137, 3.908, 2.255], [9.776, 6.894, 9.304], [5.523, 1.418, 7.741], [2.311, 8.083, 9.5], [3.807, 8.768, 1.865], [1.296, 1.315, 8.33], [5.787, 4.428, 8.669], [8.555, 5.465, 7.309], [0.31, 9.773, 10.015], [10.086, 6.404, 3.574], [7.263, 7.107, 8.86], [7.574, 0.215, 5.583], [3.285, 9.798, 7.603], [7.615, 1.49, 2.77], [0.726, 2.09, 3.444]], "Sc": [[2.06, 9.104, 1.197], [3.479, 1.559, 8.793], [9.602, 6.275, 5.547], [1.331, 6.167, 9.875], [6.061, 1.762, 5.691], [8.893, 2.764, 4.082], [1.229, 9.285, 7.898]], "Si": [[8.524, 6.057, 8.853], [4.123, 8.636, 6.743], [3.272, 3.68, 6.151], [6.338, 8.437, 8.581], [6.875, 1.232, 8.589], [8.861, 0.553, 6.497], [4.034, 4.278, 9.097], [5.238, 8.632, 1.226], [0.244, 7.719, 2.689], [0.878, 1.115, 9.921], [2.267, 6.412, 6.641], [1.12, 1.52, 4.913], [6.017, 1.146, 2.668], [4.603, 3.606, 1.503], [6.706, 3.911, 10.0], [3.73, 7.259, 9.159], [2.112, 8.788, 4.771], [9.562, 3.681, 0.668]]}}, "run_times": ["a learned potential's quench at 7 K/ps in LAMMPS, 4 melts to a run, 4 runs (399 to 401 atoms): 4,302 to 4,698 s each on 4 vCPUs (AMD EPYC).", "a learned potential's quench of 6 small cells in LAMMPS (80 atoms): 259 s on 4 vCPUs (AMD EPYC).", "r²SCAN relaxation, 6 runs (80 to 82 atoms): 36 to 110 s each on 16 vCPUs (AMD EPYC, Intel Xeon).", "r²SCAN single point, 6 runs (80 to 82 atoms): 6 to 15 s each on 16 vCPUs (AMD EPYC, Intel Xeon).", "HSE06 single point, 6 runs (80 to 82 atoms): 20 to 42 s each on 16 vCPUs (AMD EPYC, Intel Xeon)."]}